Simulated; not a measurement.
{"material": "R3m MoS₂(0001) on F-43m ZnTe(111)B", "family": "junctions of semiconductors and insulators", "design": {"substrate": "ZnTe", "film": "MoS2 R3m", "fit": 1}, "method": "One abrupt interface between two stoichiometric slabs in vacuum, at 0 K, with the film strained to the substrate. Indices are on the axes of each space group's standard setting. Each crystal was relaxed beforehand in r²SCAN+rVV10 in VASP. The learned potential PET-MAD ranked its faces and endings, and with D3 chose the arrangement, and but for magnetic metals and some other magnets set the film's thinning and inner displacements and each slab's far face, which DFT holds as they are. r²SCAN+rVV10 in our DFT code (PAW, 480 eV, dipole correction) relaxed up to 6 Å on each side of the interface, and the same atoms of each slab alone, for up to three pairs of endings. The values are those of the pair with the highest work of separation less the cost of its two cuts, which is the potential's less what the bare slabs gain in DFT. Band edges are those of the unstrained bulk crystals in HSE06, plus any spin–orbit shift from r²SCAN in VASP, lined up by the atoms' potentials in each slab's middle, and followed to the interface along any field there.", "check_against_measurements": {"summary": "The valence offsets were compared with published measurements on 103 pairs, whatever face was measured, and the conduction offsets on 40, many of them derived from measured gaps. They were 0.91 and 0.93 eV off (root mean square). Half of the valence offsets were within 0.38 eV, but 19 missed by over 1 eV, and the worst by 3.9 eV. Sorted afterwards, those with a face that is said to be made neutral by a partly filled plane, or with a warning of a field, did no better than predicting no change, and those with a gap of over 6 eV were about 1.2 eV off. The work and the dipole are unchecked. About a fifth of the library was added after this comparison: most of its magnets, ordered alloys and semimetals, every crystal of over 24 atoms, and those with Pr, Nd or a noble gas.", "properties": {"valence offset": {"bar": "missed, with a mean error in a change of 0.92 eV, against a bar of 0.35 and 1.76 for predicting no change", "least_change_taken_as_resolved": "0.95 eV"}, "conduction offset": {"bar": "missed, with a mean error in a change of 0.70 eV, against a bar of 0.35 and 1.42 for predicting no change", "least_change_taken_as_resolved": "0.95 eV"}}}, "known_limit": "Our DFT code often warns that a k-mesh, which is shifted off Γ, lacks the crystal's symmetry. For 107 bulk crystals with that warning, the HSE06 gaps were within 0.1 eV of VASP's. Its effect on the slabs is untested.", "warnings": ["Nothing tests how far the two crystals would react in time, or whether this interface could be grown. Other faces, endings or oxygen contents can give very different values."], "caution": "Some of these results are doubtful; see the notes after them.", "substrate": {"formula": "ZnTe", "space_group": "F-43m", "lattice_lengths_A": [6.085, 6.085, 6.085], "face": "(111)B", "cells_in_the_ending": 4, "outer_planes_before_relaxing": "Zn, Te₄ at 2.6 Å", "on_the_relaxed_bare_face": "each element's outermost atom lies at a depth of 0.0 Å for Te and 0.7 Å for Zn", "hse06_gap_eV": 2.03, "r2scan_rvv10_gap_without_spin_orbit_coupling_eV": 1.83, "spin_orbit_coupling_included": true, "bare_ionisation_energy_eV": 5.72, "bare_electron_affinity_eV": 3.69}, "film": {"formula": "MoS2", "space_group": "R3m", "lattice_lengths_A": [3.178, 3.178, 18.608], "face": "(0001)", "cells_in_the_ending": 1, "outer_planes_before_relaxing": "S, Mo at 1.6 Å", "on_the_relaxed_bare_face": "each element's outermost atom lies at a depth of 0.0 Å for S and 1.5 Å for Mo", "note": "The lattice lengths are the unstrained crystal's, and the bare levels the strained film's.", "hse06_gap_eV": 1.41, "r2scan_rvv10_gap_without_spin_orbit_coupling_eV": 1.02, "spin_orbit_coupling_included": true, "bare_ionisation_energy_eV": 5.85, "bare_electron_affinity_eV": 4.44}, "fit": "7 cells of MoS₂(0001) on 4 of ZnTe(111)B, with [1-540] along [10-1], in 64.1 Å² and 140 atoms; the film is strained by +2.4% and +2.4% in the plane and −0.9% along its normal", "values": {"valence_offset_eV": -0.93, "conduction_offset_eV": -1.55, "work_of_separation_J_per_m2": 0.15, "shortest_distance_across_A": 2.43, "interface_dipole_eV": -0.81, "alignment": "staggered (type II), with the lower conduction edge in MoS₂ and the higher valence edge in ZnTe"}, "standard_errors": {}, "definitions": {"valence_offset_eV": "The film's valence edge less the substrate's.", "conduction_offset_eV": "The film's conduction edge less the substrate's.", "work_of_separation_J_per_m2": "The energy to part the interface into two relaxed slabs, with the film still strained.", "shortest_distance_across_A": "The shortest distance between an atom of the substrate and one of the film.", "interface_dipole_eV": "How far joining raises the film's levels against the substrate's, from where a common vacuum level puts them."}, "search": ["the learned potential PET-MAD, with D3's dispersion, relaxed 32 placings of 2 pairs of endings, and has a work of separation of 0.32 J/m² for this one", "ZnTe(111)B is made neutral by a partly filled outer plane, and ends, before relaxing and in 4 cells of its face, in Zn, Te₄ at 2.6 Å", "MoS₂ ends, before relaxing and in one cell of its face, in S, Mo at 1.6 Å"], "other_endings": ["in the same DFT with ZnTe ending in Te₃, Zn₄ at 0.9 Å, which ranks 0.20 J/m² behind: valence offset +0.56 eV, conduction offset −0.07 eV, dipole +0.59 eV and work of separation 0.22 J/m², with a bare ionisation energy of 5.81 eV for ZnTe and S–Te nearest across (its joined cell's furthest atom, of Zn, moved 0.62 Å; less sure, for a field in a slab and states deep in a bare slab's gap)"], "bonding": "shortest distance across 2.43 Å (S–Zn, the film's atom first); contacts within 1.17 times their covalent radii and 0.7 Å of both atoms' shortest: S–Zn 4.7 per nm² at 2.43–2.44 Å, Mo–Zn 1.6 per nm² at 3.04 Å", "structure": {"cell_A": [[8.606, 0.0, 0.0], [-4.303, 7.453, 0.0], [0.0, 0.0, 60.48]], "symbols": "Zn Zn Zn Te Te Te Te Zn Zn Zn Zn Te Te Te Te Zn Zn Zn Zn Te Te Te Te Zn Zn Zn Zn Te Te Te Te Zn Zn Zn Zn Te Te Te Te Zn Zn Zn Zn Te Te Te Te Zn Zn Zn Zn Te Te Te Te Zn S Mo S S Mo S S Mo S S Mo S S Mo S S Mo S S Mo S S Mo S S Mo S S Mo S S Mo S S Mo S S Mo S S Mo S S Mo S S Mo S S Mo S S Mo S S Mo S S Mo S S Mo S S Mo S S Mo S S Mo S S Mo S S Mo S S Mo S S Mo S", "substrate_atoms": 56, "positions_from_the_learned_potential_A": [[2.31, 6.12, 7.16], [4.3, 2.67, 7.16], [-2.31, 6.13, 7.16], [-1.95, 3.61, 7.19], [-0.0, 0.24, 7.19], [1.94, 3.61, 7.19], [4.31, 0.0, 7.25], [0.0, 0.01, 9.84], [-2.14, 3.73, 9.84], [4.3, 0.0, 9.92], [2.14, 3.73, 9.84], [0.0, 4.97, 10.76], [2.15, 1.25, 10.76], [4.3, 4.97, 10.73], [6.46, 1.25, 10.76], [2.15, 1.24, 13.39], [-0.0, 4.97, 13.39], [6.45, 1.24, 13.39], [4.3, 4.97, 13.39], [2.15, 6.21, 14.27], [4.3, 2.48, 14.27], [-2.15, 6.21, 14.27], [0.0, 2.48, 14.27], [4.3, 2.48, 16.9], [2.15, 6.21, 16.9], [0.0, 2.48, 16.9], [-2.15, 6.21, 16.9], [-0.0, 0.0, 17.78], [-2.15, 3.73, 17.78], [4.3, 0.0, 17.78], [2.15, 3.73, 17.78], [-2.15, 3.73, 20.41], [-0.0, 0.0, 20.41], [2.15, 3.73, 20.41], [4.3, 0.0, 20.41], [2.15, 1.24, 21.29], [-0.0, 4.97, 21.29], [6.45, 1.24, 21.29], [4.3, 4.97, 21.29], [-0.0, 4.97, 23.93], [2.15, 1.24, 23.93], [4.3, 4.97, 23.93], [6.45, 1.24, 23.93], [4.3, 2.48, 24.78], [2.15, 6.21, 24.78], [-0.01, 2.48, 24.78], [-2.15, 6.21, 24.8], [2.16, 6.38, 27.45], [4.43, 2.36, 27.45], [-2.16, 6.2, 27.49], [-0.18, 2.4, 27.44], [6.42, 3.72, 28.43], [0.01, 0.01, 28.43], [2.13, 3.71, 28.0], [-0.01, 7.41, 28.44], [2.09, 3.67, 30.45], [4.52, 6.5, 53.32], [5.14, 4.72, 51.79], [4.52, 6.5, 50.25], [1.46, 0.47, 47.23], [-2.23, 6.14, 45.69], [1.45, 0.47, 44.16], [-2.23, 6.14, 41.08], [4.53, 6.5, 39.55], [-2.24, 6.14, 38.01], [4.54, 6.51, 35.01], [5.16, 4.74, 33.47], [4.55, 6.49, 31.93], [1.45, 5.43, 53.32], [2.06, 3.66, 51.79], [1.45, 5.43, 50.25], [2.68, 6.85, 47.23], [3.3, 5.08, 45.69], [2.68, 6.85, 44.16], [3.3, 5.08, 41.08], [1.45, 5.43, 39.55], [3.3, 5.08, 38.01], [1.47, 5.44, 34.98], [2.08, 3.66, 33.45], [1.45, 5.48, 31.92], [3.91, 3.3, 53.32], [4.52, 1.53, 51.79], [3.91, 3.3, 50.25], [5.14, 4.72, 47.23], [5.76, 2.95, 45.69], [5.14, 4.72, 44.16], [5.76, 2.95, 41.08], [3.91, 3.31, 39.55], [5.76, 2.95, 38.01], [3.92, 3.3, 34.98], [4.53, 1.51, 33.45], [3.97, 3.3, 31.91], [-1.62, 4.37, 53.32], [-1.01, 2.59, 51.79], [-1.63, 4.37, 50.25], [-0.39, 5.79, 47.23], [0.22, 4.01, 45.69], [-0.39, 5.79, 44.16], [0.23, 4.01, 41.08], [-1.62, 4.37, 39.55], [0.22, 4.01, 38.01], [-1.61, 4.38, 35.01], [-1.02, 2.61, 33.45], [-1.61, 4.39, 31.93], [0.84, 2.24, 53.32], [1.45, 0.46, 51.79], [0.83, 2.24, 50.25], [2.07, 3.66, 47.23], [2.68, 1.89, 45.69], [2.07, 3.66, 44.16], [2.68, 1.88, 41.08], [0.84, 2.24, 39.55], [2.68, 1.88, 38.01], [0.85, 2.25, 34.98], [1.47, 0.45, 33.46], [0.82, 2.22, 31.91], [3.29, 0.11, 53.32], [-0.39, 5.79, 51.79], [3.29, 0.11, 50.25], [4.53, 1.53, 47.23], [0.84, 7.21, 45.69], [4.53, 1.53, 44.16], [0.84, 7.21, 41.08], [3.3, 0.11, 39.55], [0.84, 7.21, 38.01], [3.31, 0.11, 35.01], [-0.4, 5.8, 33.46], [3.29, 0.1, 31.93], [6.37, 1.17, 53.32], [2.68, 6.85, 51.79], [6.37, 1.18, 50.25], [-1.0, 2.59, 47.23], [-0.39, 0.82, 45.69], [-1.01, 2.59, 44.16], [-0.39, 0.82, 41.08], [6.37, 1.18, 39.55], [-0.39, 0.82, 38.01], [6.38, 1.18, 34.99], [2.72, 6.87, 33.45], [6.38, 1.18, 31.91]], "relaxed_positions_A": [[2.31, 6.12, 7.16], [4.3, 2.67, 7.16], [-2.31, 6.13, 7.16], [-1.95, 3.61, 7.19], [-0.0, 0.24, 7.19], [1.94, 3.61, 7.19], [4.31, 0.0, 7.25], [0.0, 0.01, 9.84], [-2.14, 3.73, 9.84], [4.3, 0.0, 9.92], [2.14, 3.73, 9.84], [0.0, 4.97, 10.76], [2.15, 1.25, 10.76], [4.3, 4.97, 10.73], [6.46, 1.25, 10.76], [2.15, 1.24, 13.39], [0.0, 4.97, 13.39], [6.45, 1.24, 13.39], [4.3, 4.97, 13.39], [2.15, 6.21, 14.27], [4.3, 2.48, 14.27], [-2.15, 6.21, 14.27], [0.0, 2.48, 14.27], [4.3, 2.48, 16.9], [2.15, 6.21, 16.9], [0.0, 2.48, 16.9], [-2.15, 6.21, 16.9], [0.0, 0.0, 17.78], [-2.15, 3.73, 17.78], [4.3, 0.0, 17.78], [2.15, 3.73, 17.78], [-2.15, 3.73, 20.41], [0.0, 0.0, 20.41], [2.15, 3.73, 20.41], [4.3, 0.0, 20.41], [2.15, 1.24, 21.29], [0.0, 4.97, 21.29], [6.45, 1.24, 21.29], [4.3, 4.97, 21.29], [0.0, 4.97, 23.93], [2.15, 1.24, 23.93], [4.3, 4.97, 23.93], [6.45, 1.24, 23.93], [4.31, 2.47, 24.8], [2.16, 6.22, 24.8], [-0.01, 2.48, 24.79], [-2.15, 6.21, 24.82], [2.16, 6.41, 27.46], [4.44, 2.36, 27.45], [-2.17, 6.21, 27.49], [-0.2, 2.4, 27.44], [6.42, 3.74, 28.46], [0.02, 0.01, 28.48], [2.14, 3.72, 27.97], [-0.01, 7.42, 28.47], [2.08, 3.66, 30.41], [4.53, 6.5, 53.33], [5.14, 4.73, 51.79], [4.53, 6.5, 50.26], [1.46, 0.47, 47.23], [-2.23, 6.15, 45.7], [1.46, 0.47, 44.16], [-2.23, 6.15, 41.09], [4.53, 6.5, 39.55], [-2.23, 6.15, 38.02], [4.54, 6.51, 34.99], [5.16, 4.75, 33.46], [4.55, 6.5, 31.92], [1.46, 5.44, 53.33], [2.07, 3.66, 51.79], [1.45, 5.44, 50.26], [2.69, 6.86, 47.23], [3.3, 5.08, 45.7], [2.69, 6.86, 44.16], [3.3, 5.08, 41.09], [1.46, 5.44, 39.55], [3.3, 5.08, 38.02], [1.47, 5.45, 34.96], [2.08, 3.67, 33.45], [1.46, 5.48, 31.91], [3.91, 3.31, 53.33], [4.53, 1.53, 51.79], [3.91, 3.31, 50.26], [5.15, 4.73, 47.23], [5.76, 2.95, 45.7], [5.15, 4.73, 44.16], [5.76, 2.95, 41.09], [3.92, 3.31, 39.55], [5.76, 2.95, 38.02], [3.93, 3.3, 34.96], [4.54, 1.51, 33.45], [3.97, 3.3, 31.91], [-1.62, 4.37, 53.33], [-1.0, 2.6, 51.79], [-1.62, 4.37, 50.26], [-0.38, 5.79, 47.23], [0.23, 4.02, 45.7], [-0.39, 5.79, 44.16], [0.23, 4.02, 41.09], [-1.61, 4.37, 39.55], [0.23, 4.02, 38.02], [-1.61, 4.38, 34.99], [-1.02, 2.62, 33.45], [-1.61, 4.39, 31.92], [0.84, 2.24, 53.33], [1.46, 0.47, 51.79], [0.84, 2.24, 50.26], [2.07, 3.66, 47.23], [2.69, 1.89, 45.7], [2.07, 3.66, 44.16], [2.69, 1.89, 41.09], [0.84, 2.24, 39.55], [2.69, 1.89, 38.02], [0.84, 2.25, 34.96], [1.47, 0.46, 33.45], [0.82, 2.22, 31.9], [3.3, 0.11, 53.33], [-0.39, 5.79, 51.79], [3.3, 0.11, 50.26], [4.53, 1.53, 47.23], [0.84, 7.21, 45.7], [4.53, 1.53, 44.16], [0.85, 7.21, 41.09], [3.3, 0.12, 39.55], [0.84, 7.21, 38.02], [3.31, 0.11, 34.99], [-0.4, 5.8, 33.46], [3.3, 0.11, 31.92], [6.37, 1.18, 53.33], [2.68, 6.86, 51.79], [6.37, 1.18, 50.26], [-1.0, 2.6, 47.23], [-0.38, 0.83, 45.7], [-1.0, 2.6, 44.16], [-0.38, 0.82, 41.09], [6.38, 1.18, 39.55], [-0.39, 0.82, 38.02], [6.38, 1.18, 34.97], [2.72, 6.87, 33.45], [6.38, 1.18, 31.91]], "largest_force_eV_per_A": 0.034}, "notes_on_the_results": {"warnings": ["ZnTe's bare levels, and so the dipole, are those of its partly filled plane, and may be far from a real surface's. So may the line-up, where the crystals hardly bond.", "The joined cell has next to no gap in r²SCAN, so the offsets depend on how the states there are filled.", "Alone, the slab of ZnTe has rearranged, moving an atom of Zn by 3.9 Å. Its bare levels are that slab's, and the work is measured against it."]}, "run_times": ["structure search with the learned potential PET-MAD and D3 (140 atoms): 185 s on 16 vCPUs (AMD EPYC).", "r²SCAN+rVV10 potentials and edges of a bulk crystal in our DFT code, 2 runs (2 to 3 atoms): 4 to 9 s each on 16 vCPUs (AMD EPYC).", "HSE06 band edges of a bulk crystal in our DFT code, 2 runs (2 to 3 atoms): 17 to 26 s each on 16 vCPUs (AMD EPYC, Intel Xeon).", "r²SCAN+rVV10 relaxation of a slab in our DFT code, 5 runs (56 to 140 atoms): 48 to 439 s each on 16 vCPUs (AMD EPYC, Intel Xeon).", "r²SCAN+rVV10 single point of a slab in our DFT code, 5 runs (56 to 140 atoms): 55 to 691 s each on 16 vCPUs (AMD EPYC, Intel Xeon)."]}